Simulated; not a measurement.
{"material": "P6₃/mmc InGaO₃(11-20) on Fm-3m PbS(100)", "family": "junctions of semiconductors and insulators", "design": {"substrate": "PbS", "film": "InGaO3", "fit": 1}, "method": "One abrupt interface between two stoichiometric slabs in vacuum, at 0 K, with the film strained to the substrate. Indices are on the axes of each space group's standard setting. Each crystal was relaxed beforehand in r²SCAN+rVV10 in VASP. The learned potential PET-MAD ranked its faces and endings, and with D3 chose the arrangement, and but for magnetic metals and some other magnets set the film's thinning and inner displacements and each slab's far face, which DFT holds as they are. r²SCAN+rVV10 in our DFT code (PAW, 480 eV, dipole correction) relaxed up to 6 Å on each side of the interface, and the same atoms of each slab alone, for up to three pairs of endings. The values are those of the pair with the highest work of separation less the cost of its two cuts, which is the potential's less what the bare slabs gain in DFT. Band edges are those of the unstrained bulk crystals in HSE06, plus any spin–orbit shift, lined up by the atoms' potentials in each slab's middle, and followed to the interface along any field there. The spin–orbit shifts of PbS are HSE06's own, on that build. They're how far the whole zone's edges move, against the mean potential, when the coupling is turned on. The spin–orbit shifts of InGaO₃ are from r²SCAN in VASP.", "check_against_measurements": {"summary": "The valence offsets were compared with published measurements on 103 pairs, whatever face was measured, and the conduction offsets on 40, many of them derived from measured gaps. They were 0.91 and 0.93 eV off (root mean square). Half of the valence offsets were within 0.38 eV, but 19 missed by over 1 eV, and the worst by 3.9 eV. Sorted afterwards, those with a face that is said to be made neutral by a partly filled plane, or with a warning of a field, did no better than predicting no change, and those with a gap of over 6 eV were about 1.2 eV off. The work and the dipole are unchecked. About a fifth of the library was added after this comparison: most of its magnets, ordered alloys and semimetals, every crystal of over 24 atoms, and those with Pr, Nd or a noble gas.", "properties": {"valence offset": {"bar": "missed, with a mean error in a change of 0.92 eV, against a bar of 0.35 and 1.76 for predicting no change", "least_change_taken_as_resolved": "0.95 eV"}, "conduction offset": {"bar": "missed, with a mean error in a change of 0.70 eV, against a bar of 0.35 and 1.42 for predicting no change", "least_change_taken_as_resolved": "0.95 eV"}}}, "known_limit": "Our DFT code often warns that a k-mesh, which is shifted off Γ, lacks the crystal's symmetry. For 107 bulk crystals with that warning, the HSE06 gaps were within 0.1 eV of VASP's. Its effect on the slabs is untested.", "warnings": ["Nothing tests how far the two crystals would react in time, or whether this interface could be grown. Other faces, endings or oxygen contents can give very different values."], "caution": "Some of these results are doubtful; see the notes after them.", "substrate": {"formula": "PbS", "space_group": "Fm-3m", "lattice_lengths_A": [5.944, 5.944, 5.944], "face": "(100)", "cells_in_the_ending": 1, "outer_planes_before_relaxing": "PbS, PbS at 3.0 Å", "on_the_relaxed_bare_face": "each element's outermost atom lies at a depth of 0.0 Å for Pb and 0.0 Å for S", "hse06_gap_eV": 0.3, "r2scan_rvv10_gap_without_spin_orbit_coupling_eV": 0.59, "spin_orbit_coupling_included": true, "bare_ionisation_energy_eV": 4.41, "bare_electron_affinity_eV": 4.1}, "film": {"formula": "InGaO3", "space_group": "P6_3/mmc", "lattice_lengths_A": [3.322, 3.322, 12.027], "face": "(11-20)", "cells_in_the_ending": 1, "outer_planes_before_relaxing": "In₂Ga₂O₆, In₂Ga₂O₆ at 1.7 Å", "on_the_relaxed_bare_face": "each element's outermost atom lies at a depth of 0.0 Å for O, 0.2 Å for In and 0.3 Å for Ga", "note": "The lattice lengths are the unstrained crystal's, and the bare levels the strained film's.", "hse06_gap_eV": 3.29, "r2scan_rvv10_gap_without_spin_orbit_coupling_eV": 2.19, "spin_orbit_coupling_included": true, "bare_ionisation_energy_eV": 7.2, "bare_electron_affinity_eV": 3.92}, "fit": "1 cell of InGaO₃(11-20) on 4 of PbS(100), with [1-100] along [001], in 70.7 Å² and 174 atoms; the film is strained by +3.3% and −1.1% in the plane and −0.8% along its normal", "values": {"valence_offset_eV": -2.43, "conduction_offset_eV": 0.55, "work_of_separation_J_per_m2": 1.37, "shortest_distance_across_A": 2.43, "interface_dipole_eV": 0.37, "alignment": "straddling (type I), with the lower conduction edge in PbS and the higher valence edge in PbS"}, "standard_errors": {}, "definitions": {"valence_offset_eV": "The film's valence edge less the substrate's.", "conduction_offset_eV": "The film's conduction edge less the substrate's.", "work_of_separation_J_per_m2": "The energy to part the interface into two relaxed slabs, with the film still strained.", "shortest_distance_across_A": "The shortest distance between an atom of the substrate and one of the film.", "interface_dipole_eV": "How far joining raises the film's levels against the substrate's, from where a common vacuum level puts them."}, "search": ["the learned potential PET-MAD, with D3's dispersion, relaxed 32 placings, and has a work of separation of 1.36 J/m² for this one", "PbS ends, before relaxing and in one cell of its face, in PbS, PbS at 3.0 Å", "InGaO₃ ends, before relaxing and in one cell of its face, in In₂Ga₂O₆, In₂Ga₂O₆ at 1.7 Å"], "other_endings": [], "bonding": "shortest distance across 2.43 Å (Ga–S, the film's atom first); contacts within 1.17 times their covalent radii and 0.7 Å of both atoms' shortest: Ga–S 2.8 per nm² at 2.43 Å, O–Pb 2.8 per nm² at 2.45 Å, In–S 2.8 per nm² at 2.51 Å", "structure": {"cell_A": [[4.203, 4.203, 0.0], [-8.407, 8.407, 0.0], [0.0, 0.0, 53.76]], "symbols": "Pb S Pb S Pb S Pb S Pb S Pb S Pb S Pb S Pb S Pb S Pb S Pb S Pb S Pb S Pb S Pb S Pb S Pb S Pb S Pb S Pb S Pb S Pb S Pb S Pb S Pb S Pb S Pb S Pb S Pb S Pb S Pb S In In Ga Ga O O O O O O In In Ga Ga O O O O O O In In Ga Ga O O O O O O In In Ga Ga O O O O O O In In Ga Ga O O O O O O In In Ga Ga O O O O O O In In Ga Ga O O O O O O In In Ga Ga O O O O O O In In Ga Ga O O O O O O In In Ga Ga O O O O O O In In Ga Ga O O O O O O", "substrate_atoms": 64, "positions_from_the_learned_potential_A": [[-2.1, 6.31, 7.06], [-4.2, 4.21, 7.1], [-4.2, 4.2, 9.88], [-2.1, 6.3, 9.83], [-2.1, 6.3, 12.99], [-4.2, 4.2, 12.99], [0.0, 8.41, 15.96], [-2.1, 6.3, 15.96], [-2.1, 6.3, 18.93], [0.0, 8.41, 18.93], [0.0, 8.41, 21.9], [-2.1, 6.3, 21.9], [-2.1, 6.29, 24.81], [-4.15, 4.19, 24.79], [-0.08, 8.45, 28.23], [-1.99, 6.24, 27.77], [-6.3, 6.31, 7.06], [-4.2, 8.41, 7.1], [-4.2, 8.4, 9.88], [-6.3, 6.3, 9.83], [-6.3, 6.3, 12.99], [-4.2, 8.41, 12.99], [-4.2, 8.41, 15.96], [-6.3, 6.3, 15.96], [-2.1, 10.51, 18.93], [-4.2, 8.41, 18.93], [-4.2, 8.41, 21.9], [-2.1, 10.51, 21.9], [-2.17, 10.5, 24.88], [-4.22, 8.41, 24.8], [-4.33, 8.28, 27.85], [-2.21, 10.54, 27.99], [-6.3, 10.51, 7.06], [0.01, 0.01, 7.1], [-8.4, 8.4, 9.88], [-6.3, 10.51, 9.83], [2.1, 2.1, 12.99], [0.0, 0.0, 12.99], [0.0, 0.0, 15.96], [2.1, 2.1, 15.96], [-6.3, 10.51, 18.93], [0.0, 0.0, 18.93], [0.0, 0.0, 21.9], [-6.3, 10.51, 21.9], [-6.3, 10.51, 24.81], [-8.37, 8.38, 24.79], [-0.01, 0.11, 28.23], [-6.21, 10.43, 27.77], [-2.1, 2.1, 7.06], [0.01, 4.21, 7.1], [0.0, 4.2, 9.88], [-2.1, 2.1, 9.83], [-2.1, 2.1, 12.99], [0.0, 4.2, 12.99], [-0.0, 4.2, 15.96], [-2.1, 2.1, 15.96], [2.1, 6.3, 18.93], [-0.0, 4.2, 18.93], [-0.0, 4.2, 21.9], [-2.1, 2.1, 21.9], [-2.09, 2.18, 24.88], [-0.0, 4.23, 24.79], [0.16, 4.36, 27.84], [-2.09, 2.25, 27.99], [-1.9, 6.16, 46.49], [-6.13, 10.34, 46.49], [-1.19, 3.11, 46.41], [-3.08, 9.63, 46.42], [-0.16, 4.67, 46.58], [-4.63, 8.6, 46.58], [-2.73, 4.21, 46.7], [-1.74, 8.3, 46.65], [-4.18, 11.17, 46.7], [0.14, 1.78, 46.65], [-4.31, 4.35, 45.11], [-0.11, 0.14, 45.11], [0.74, 5.06, 44.98], [-5.02, 7.7, 44.99], [-2.03, 2.15, 44.99], [-2.12, 10.47, 45.0], [-0.6, 6.49, 44.81], [-3.57, 6.38, 45.07], [-6.46, 9.04, 44.81], [2.06, 3.61, 45.07], [-2.19, 6.45, 43.33], [1.99, 2.22, 43.33], [-1.45, 2.92, 43.31], [-2.89, 9.89, 43.32], [-0.01, 4.25, 43.37], [-4.21, 8.45, 43.37], [-2.8, 4.31, 43.39], [-1.49, 8.54, 43.33], [-4.28, 11.24, 43.39], [-0.1, 1.53, 43.33], [-4.26, 4.3, 41.71], [-0.06, 0.09, 41.71], [0.63, 4.98, 41.71], [-4.95, 7.81, 41.71], [2.01, 6.37, 41.71], [-6.33, 6.43, 41.72], [-0.72, 6.39, 41.71], [-3.59, 6.41, 41.71], [-6.34, 9.18, 41.71], [2.02, 3.62, 41.71], [-2.16, 6.4, 40.06], [2.05, 2.19, 40.06], [-1.47, 2.88, 40.06], [-2.85, 9.91, 40.07], [-0.09, 4.27, 40.06], [-4.23, 8.53, 40.07], [-2.82, 4.29, 40.06], [-1.49, 8.51, 40.06], [-4.24, 11.28, 40.06], [-0.08, 1.52, 40.06], [-4.26, 4.3, 38.42], [-0.06, 0.09, 38.42], [0.63, 4.98, 38.42], [-4.95, 7.81, 38.42], [2.01, 6.37, 38.42], [-6.33, 6.43, 38.42], [-0.72, 6.39, 38.42], [-3.59, 6.41, 38.42], [-6.34, 9.18, 38.42], [2.02, 3.62, 38.42], [-2.16, 6.4, 36.77], [2.05, 2.19, 36.77], [-1.47, 2.88, 36.77], [-2.85, 9.91, 36.77], [-0.09, 4.27, 36.77], [-4.23, 8.53, 36.77], [-2.82, 4.29, 36.77], [-1.49, 8.51, 36.77], [-4.24, 11.28, 36.77], [-0.08, 1.52, 36.77], [-4.26, 4.3, 35.12], [-0.06, 0.09, 35.12], [0.63, 4.98, 35.12], [-4.95, 7.81, 35.13], [2.01, 6.37, 35.12], [-6.33, 6.43, 35.13], [-0.72, 6.39, 35.12], [-3.59, 6.41, 35.12], [-6.34, 9.18, 35.12], [2.02, 3.62, 35.12], [-2.17, 6.42, 33.51], [2.02, 2.21, 33.51], [-1.48, 2.9, 33.5], [-2.86, 9.92, 33.5], [-0.07, 4.24, 33.48], [-4.21, 8.51, 33.48], [-2.83, 4.29, 33.44], [-1.5, 8.53, 33.5], [-4.26, 11.27, 33.44], [-0.08, 1.54, 33.5], [-4.35, 4.36, 31.83], [-0.12, 0.18, 31.83], [0.64, 4.97, 31.84], [-4.93, 7.8, 31.85], [2.09, 6.28, 31.84], [-6.24, 6.36, 31.85], [-0.66, 6.42, 31.93], [-3.54, 6.44, 31.77], [-6.38, 9.1, 31.94], [2.0, 3.58, 31.76], [-1.98, 6.19, 30.3], [-6.15, 10.42, 30.3], [-1.45, 2.89, 30.27], [-2.86, 9.89, 30.27], [-0.28, 4.43, 30.24], [-4.39, 8.72, 30.24], [-2.92, 4.21, 30.22], [-1.58, 8.4, 30.18], [-4.17, 11.36, 30.22], [0.04, 1.62, 30.18]], "relaxed_positions_A": [[-2.1, 6.31, 7.06], [-4.2, 4.21, 7.1], [-4.2, 4.2, 9.88], [-2.1, 6.3, 9.83], [-2.1, 6.3, 12.99], [-4.2, 4.2, 12.99], [0.0, 8.41, 15.96], [-2.1, 6.3, 15.96], [-2.1, 6.3, 18.93], [0.0, 8.41, 18.93], [0.0, 8.41, 21.9], [-2.1, 6.3, 21.9], [-2.1, 6.31, 24.78], [-4.21, 4.21, 24.82], [-0.07, 8.42, 28.2], [-2.06, 6.25, 27.79], [-6.3, 6.31, 7.06], [-4.2, 8.41, 7.1], [-4.2, 8.4, 9.88], [-6.3, 6.3, 9.83], [-6.3, 6.3, 12.99], [-4.2, 8.41, 12.99], [-4.2, 8.41, 15.96], [-6.3, 6.3, 15.96], [-2.1, 10.51, 18.93], [-4.2, 8.41, 18.93], [-4.2, 8.41, 21.9], [-2.1, 10.51, 21.9], [-2.15, 10.49, 24.83], [-4.22, 8.4, 24.82], [-4.29, 8.29, 27.81], [-2.13, 10.54, 28.04], [-6.3, 10.51, 7.06], [0.01, 0.01, 7.1], [-8.4, 8.4, 9.88], [-6.3, 10.51, 9.83], [2.1, 2.1, 12.99], [0.0, 0.0, 12.99], [0.0, 0.0, 15.96], [2.1, 2.1, 15.96], [-6.3, 10.51, 18.93], [0.0, 0.0, 18.93], [0.0, 0.0, 21.9], [-6.3, 10.51, 21.9], [-6.3, 10.52, 24.78], [-8.4, 8.42, 24.82], [0.01, 0.1, 28.2], [-6.22, 10.5, 27.79], [-2.1, 2.1, 7.06], [0.01, 4.21, 7.1], [0.0, 4.2, 9.88], [-2.1, 2.1, 9.83], [-2.1, 2.1, 12.99], [0.0, 4.2, 12.99], [0.0, 4.2, 15.96], [-2.1, 2.1, 15.96], [2.1, 6.3, 18.93], [0.0, 4.2, 18.93], [0.0, 4.2, 21.9], [-2.1, 2.1, 21.9], [-2.08, 2.15, 24.83], [0.01, 4.22, 24.82], [0.14, 4.31, 27.81], [-2.11, 2.16, 28.05], [-1.89, 6.15, 46.49], [-6.12, 10.33, 46.49], [-1.18, 3.11, 46.42], [-3.08, 9.62, 46.42], [-0.16, 4.66, 46.58], [-4.63, 8.59, 46.59], [-2.73, 4.2, 46.71], [-1.74, 8.29, 46.66], [-4.18, 11.16, 46.71], [0.14, 1.77, 46.66], [-4.31, 4.34, 45.12], [-0.11, 0.13, 45.12], [0.74, 5.05, 44.99], [-5.02, 7.69, 44.99], [-2.03, 2.14, 45.0], [-2.11, 10.46, 45.0], [-0.6, 6.48, 44.81], [-3.57, 6.37, 45.08], [-6.45, 9.03, 44.82], [2.06, 3.6, 45.08], [-2.18, 6.44, 43.33], [1.99, 2.22, 43.33], [-1.45, 2.91, 43.32], [-2.88, 9.88, 43.32], [-0.01, 4.24, 43.37], [-4.21, 8.44, 43.38], [-2.8, 4.3, 43.39], [-1.49, 8.53, 43.33], [-4.27, 11.23, 43.39], [-0.1, 1.52, 43.33], [-4.26, 4.29, 41.71], [-0.05, 0.08, 41.71], [0.63, 4.98, 41.71], [-4.95, 7.8, 41.72], [2.01, 6.36, 41.71], [-6.33, 6.42, 41.72], [-0.72, 6.38, 41.72], [-3.59, 6.4, 41.71], [-6.34, 9.17, 41.72], [2.02, 3.61, 41.71], [-2.16, 6.39, 40.07], [2.05, 2.18, 40.07], [-1.47, 2.87, 40.07], [-2.85, 9.9, 40.07], [-0.09, 4.26, 40.07], [-4.23, 8.52, 40.07], [-2.82, 4.28, 40.07], [-1.49, 8.5, 40.07], [-4.24, 11.27, 40.07], [-0.08, 1.51, 40.07], [-4.26, 4.29, 38.42], [-0.05, 0.08, 38.42], [0.63, 4.98, 38.42], [-4.95, 7.8, 38.42], [2.01, 6.36, 38.42], [-6.33, 6.42, 38.43], [-0.72, 6.38, 38.42], [-3.59, 6.4, 38.42], [-6.34, 9.17, 38.42], [2.02, 3.61, 38.42], [-2.16, 6.39, 36.77], [2.05, 2.18, 36.77], [-1.47, 2.87, 36.77], [-2.85, 9.9, 36.78], [-0.09, 4.26, 36.77], [-4.23, 8.52, 36.78], [-2.82, 4.28, 36.77], [-1.49, 8.5, 36.77], [-4.24, 11.27, 36.77], [-0.08, 1.51, 36.77], [-4.26, 4.29, 35.13], [-0.05, 0.08, 35.13], [0.63, 4.98, 35.13], [-4.95, 7.8, 35.13], [2.01, 6.36, 35.13], [-6.33, 6.42, 35.13], [-0.72, 6.38, 35.13], [-3.59, 6.4, 35.13], [-6.34, 9.17, 35.13], [2.02, 3.61, 35.13], [-2.17, 6.41, 33.5], [2.02, 2.2, 33.5], [-1.48, 2.89, 33.5], [-2.86, 9.91, 33.5], [-0.07, 4.24, 33.49], [-4.2, 8.5, 33.5], [-2.83, 4.28, 33.45], [-1.51, 8.52, 33.52], [-4.25, 11.26, 33.46], [-0.08, 1.53, 33.52], [-4.35, 4.36, 31.82], [-0.12, 0.18, 31.82], [0.64, 4.96, 31.84], [-4.93, 7.79, 31.84], [2.09, 6.26, 31.86], [-6.24, 6.35, 31.86], [-0.65, 6.41, 31.95], [-3.54, 6.43, 31.77], [-6.38, 9.09, 31.95], [2.0, 3.57, 31.77], [-1.97, 6.17, 30.3], [-6.14, 10.41, 30.3], [-1.45, 2.88, 30.27], [-2.85, 9.88, 30.27], [-0.29, 4.43, 30.26], [-4.4, 8.73, 30.26], [-2.92, 4.19, 30.24], [-1.59, 8.39, 30.21], [-4.16, 11.35, 30.24], [0.05, 1.62, 30.21]], "largest_force_eV_per_A": 0.072}, "notes_on_the_results": {"warnings": ["Spin–orbit coupling may close or invert PbS's gap, so its edges may be out by a few tenths of an eV.", "The comparison with measurements had no search of the whole zone, and took every spin–orbit shift from r²SCAN, so it doesn't test how the edges of PbS are found here."]}, "run_times": ["structure search with the learned potential PET-MAD and D3 (174 atoms): 454 s on 16 vCPUs (AMD EPYC).", "r²SCAN+rVV10 potentials and edges of a bulk crystal in our DFT code, 2 runs (2 to 10 atoms): 5 to 6 s each on 16 vCPUs (AMD EPYC).", "HSE06 band edges of a bulk crystal in our DFT code, 2 runs (2 to 10 atoms): 8 s each on 16 vCPUs (AMD EPYC).", "r²SCAN+rVV10 relaxation of a slab in our DFT code, 3 runs (64 to 174 atoms): 36 to 743 s each on 16 vCPUs (AMD EPYC).", "r²SCAN+rVV10 single point of a slab in our DFT code, 3 runs (64 to 174 atoms): 26 to 167 s each on 16 vCPUs (AMD EPYC, Intel Xeon).", "HSE06 band edges of PbS, at listed points and over the zone, in our DFT code (2 atoms): 9 s on 16 vCPUs (AMD EPYC).", "HSE06 band edges of PbS over the zone, without and with spin–orbit coupling, each started from r²SCAN, in our DFT code (2 atoms): 54 s on 16 vCPUs (Intel Xeon).", "HSE06 band edges of InGaO₃, at listed points and over the zone, in our DFT code (10 atoms): 13 s on 16 vCPUs (AMD EPYC)."]}